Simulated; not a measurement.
{"formula": "TlV3S5", "space_group": "C2/m", "property": "plasma frequency and Fermi velocity", "method": {"name": "r²SCAN", "program": "The DFT code and BoltzTraP2 26.3.1", "known_error": "In our tests on 28 metals, its plasma frequencies missed the measured ones by 13% in the median and were mostly too high, most of all in the magnets Fe and FeSn, at 1.7 and 2.6 times the measured."}, "notes": ["BoltzTraP2 interpolated the bands from 1334 irreducible k-points. The sums over the Fermi surface are at 300 K, without spin–orbit coupling. The plasma frequency is Drude's, unscreened. All electrons are taken to have one mean free path λ, which isn't calculated. Correlations that make electrons heavier are left out.", "These are the figures of the magnetic order that is given, and can change much with that order.", "The remaining notes are on the crystal's structure and ground state.", "r²SCAN can give a metal moments that are too large, or that the real one lacks, and can choose the wrong order.", "r²SCAN's large moments on V made several metals' volumes over 5% too large in our tests."], "caution": "Some of these results are doubtful; see the notes after them.", "values": {"plasma_frequency_eV": 0.63, "rms_fermi_velocity_1e5_m_per_s": 1.34, "resistivity_times_mean_free_path_1e-16_ohm_m2": 178, "lowest_plasma_frequency_eV": 0.36, "highest_plasma_frequency_eV": 0.86, "resistivity_times_mean_free_path_along_best_axis_1e-16_ohm_m2": 105, "resistivity_times_mean_free_path_along_worst_axis_1e-16_ohm_m2": 510, "spin_polarisation_of_current_percent": 100}, "structure": {"cell": {"a": 19.419, "b": 3.516, "c": 12.019, "beta": 122.69}, "sites": [["Tl", "4i", 0.2309, 0, 0.327], ["V", "2a", 0, 0, 0], ["V", "2c", 0, 0, 0.5], ["V", "4i", 0.3257, 0, 0.0967], ["V", "4i", 0.4887, 0, 0.7171], ["S", "4i", 0.0804, 0, 0.8928], ["S", "4i", 0.0935, 0, 0.4231], ["S", "4i", 0.2463, 0, 0.8706], ["S", "4i", 0.4171, 0, 0.3473], ["S", "4i", 0.4213, 0, 0.8385]], "relaxed_in": "r²SCAN", "starting_structure": "a guess, made by putting other elements into another crystal's structure, and relaxing or resizing it with learned potentials"}, "ground_state": {"method": "r²SCAN", "program": "dft", "energy_above_hull_meV_per_atom": 10, "magnetic_order": "ferrimagnetic", "kind_of_order_is_decided_in_this_method": false}, "notes_on_the_results": {"notes": ["The plasma frequency is 0.86 eV along b, 0.58 at 5° from the normal to the ab plane and 0.36 at 5° from a, with a root mean square of 0.63.", "The resistivity times λ is 105 × 10⁻¹⁶ Ω m² along b, 187 at 9° from the normal to the ab plane and 510 at 9° from a, with a harmonic mean of 178.", "The mean plasma frequency is 0.63 eV for the majority spin and 0.01 eV for the minority spin, which add in squares. In these sums the two spins have 0.16 and 0.00 states per eV and atom. With one relaxation time, the current's spin polarisation is 100%, in favour of the majority spin.", "In this method it has few carriers, whose number rests on a slight overlap of the bands, so these figures are only rough.", "The remaining notes are on the crystal's structure and ground state.", "The magnetic order is undecided, since the lowest states are too close to rank with confidence.", "The ground state's bands, in r²SCAN, touch or overlap only slightly, and that functional can close a real gap."]}, "run_times": {"this_property": ["r²SCAN single point with band energies, 9 runs (18 atoms, 320 k-points, spin-polarised): from 35 s (bands at 62 k-points) to 2.3 min (bands at 444 k-points) on 16 vCPUs (Intel Xeon), summing to 15 min.", "BoltzTraP2, band interpolation and Boltzmann transport, 4 runs (18 atoms, 10 bands): from 2 s (62 irreducible k-points) to 7 s (1,334 irreducible k-points) on 4 vCPUs (AMD EPYC), summing to 15 s.", "Together these used 4.0 vCPU-hours."]}}